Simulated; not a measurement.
{"material": "amorphous Si₄₉Ta₃₃Sc₁₈ oxide", "family": "silicate, aluminate and oxynitride glasses", "design": {"Al": 0, "Mg": 0, "Sr": 0, "La": 0, "Y": 0, "Sc": 18, "Ta": 33, "Ti": 0, "nitrogen": 0}, "nominal_atomic_percent": {"Si": 15.94, "Ta": 10.73, "Sc": 5.85, "O": 67.48}, "method": "One small cell of this glass, which a learned potential quenched from the melt. r²SCAN in the DFT code relaxed the atoms without spin, in a cell whose volume the potential had set, and HSE06 was run on the result. A gap lies between a cell's highest filled and lowest empty levels at Γ, so tail and defect states count. The formation energy is from the elements' crystals and O₂ and N₂ molecules, with no correction. The quench is many orders of magnitude faster than any real melt's, and the glass has no hydrogen or pores, so a deposited film may be denser or lighter. This composition may crystallise or unmix when it is really melted.", "check_against_measurements": "None of these values has been checked against measurements.", "atoms_in_the_cell": {"O": 56, "Sc": 5, "Si": 13, "Ta": 9}, "shows_crystalline_order": false, "formation_energy_ev_per_atom": -3.026, "r2scan_gap_ev": 4.048, "hse06_gap_ev": 5.182, "relaxation": {"converged": true, "steps": 8, "energy_change_ev": -0.27, "largest_force_left_ev_per_angstrom": 0.039}, "structure_from_the_learned_potential": {"cubic_cell_side_angstrom": 10.739, "positions_angstrom": {"O": [[0.821, 0.363, 7.481], [10.413, 8.017, 10.251], [9.982, 7.741, 7.727], [2.058, 10.618, 4.449], [3.812, 10.111, 1.252], [1.012, 4.935, 9.604], [5.515, 4.423, 4.104], [2.238, 6.433, 7.484], [9.206, 8.479, 1.885], [5.343, 10.482, 3.624], [3.693, 2.23, 3.32], [3.151, 6.02, 1.827], [0.343, 6.703, 4.787], [6.981, 2.102, 10.543], [9.268, 0.714, 8.927], [6.607, 4.43, 9.216], [10.67, 9.109, 4.059], [10.291, 2.42, 7.017], [0.021, 5.063, 6.881], [6.741, 9.268, 6.002], [5.833, 1.034, 6.091], [3.064, 5.428, 4.419], [5.48, 6.987, 5.849], [7.889, 6.395, 4.316], [9.167, 3.149, 2.607], [4.125, 9.129, 6.606], [8.213, 9.904, 3.851], [1.921, 3.135, 5.229], [3.37, 10.187, 9.367], [4.491, 3.277, 6.225], [8.032, 8.844, 9.54], [2.435, 8.093, 3.791], [9.271, 3.914, 9.674], [3.779, 4.013, 9.09], [0.685, 4.791, 3.06], [10.241, 1.21, 4.008], [1.427, 8.692, 6.215], [0.222, 3.59, 0.893], [8.451, 6.322, 9.22], [0.443, 9.888, 1.472], [8.743, 0.452, 1.411], [9.281, 5.632, 1.896], [5.884, 10.061, 10.192], [9.401, 3.629, 5.038], [3.593, 6.661, 10.148], [6.052, 7.464, 0.048], [0.704, 7.246, 1.87], [3.22, 1.104, 6.748], [4.364, 1.568, 0.046], [0.615, 2.312, 9.366], [7.687, 1.698, 4.343], [5.908, 8.076, 8.231], [5.295, 1.978, 8.354], [8.349, 4.358, 7.326], [5.212, 4.458, 0.672], [5.531, 6.883, 2.618]], "Sc": [[1.253, 1.412, 5.673], [7.929, 0.443, 10.351], [2.693, 10.05, 7.561], [3.567, 0.246, 2.962], [9.503, 7.003, 3.296]], "Si": [[10.644, 8.399, 1.068], [5.535, 8.413, 6.679], [6.39, 8.558, 9.673], [10.167, 4.324, 2.102], [1.463, 9.097, 4.612], [4.286, 10.683, 10.576], [8.124, 4.763, 8.893], [9.074, 2.419, 4.018], [0.072, 3.67, 10.056], [9.22, 7.729, 9.182], [4.685, 1.809, 6.893], [9.689, 3.896, 6.581], [10.566, 1.364, 8.289]], "Ta": [[5.46, 2.991, 9.975], [3.647, 3.608, 4.58], [0.568, 6.89, 6.639], [2.716, 5.471, 9.047], [6.732, 0.02, 4.749], [4.831, 6.223, 0.913], [1.893, 6.301, 3.173], [9.717, 10.391, 2.775], [6.079, 6.161, 4.261]]}}, "structure_relaxed_by_dft": {"cubic_cell_side_angstrom": 10.739, "positions_angstrom": {"O": [[0.791, 0.356, 7.506], [10.398, 7.976, 10.266], [10.021, 7.768, 7.72], [2.132, 10.622, 4.474], [3.837, 10.12, 1.286], [1.071, 4.939, 9.623], [5.613, 4.403, 4.223], [2.258, 6.388, 7.367], [9.151, 8.484, 1.882], [5.442, 10.361, 3.587], [3.863, 2.203, 3.354], [3.071, 6.087, 1.714], [0.309, 6.683, 4.775], [7.01, 2.146, 10.558], [9.267, 0.756, 8.97], [6.637, 4.428, 9.236], [10.729, 9.145, 4.02], [10.291, 2.427, 7.036], [10.702, 5.088, 6.908], [6.721, 9.263, 6.038], [5.67, 1.012, 5.982], [3.135, 5.406, 4.299], [5.37, 7.015, 5.859], [7.823, 6.47, 4.372], [9.166, 3.13, 2.619], [4.097, 9.194, 6.623], [8.22, 9.829, 3.866], [1.984, 3.075, 5.173], [3.403, 10.149, 9.392], [4.448, 3.306, 6.274], [8.041, 8.84, 9.519], [2.437, 8.064, 3.806], [9.316, 3.933, 9.588], [3.798, 4.01, 8.984], [0.716, 4.776, 3.04], [10.254, 1.196, 4.018], [1.412, 8.691, 6.2], [0.159, 3.634, 0.89], [8.459, 6.324, 9.167], [0.366, 9.892, 1.432], [8.713, 0.486, 1.444], [9.238, 5.642, 2.007], [5.924, 10.073, 10.215], [9.44, 3.63, 5.027], [3.613, 6.641, 10.048], [6.047, 7.444, 0.025], [0.638, 7.255, 1.925], [3.167, 1.147, 6.869], [4.407, 1.561, 0.009], [0.645, 2.318, 9.386], [7.716, 1.658, 4.396], [5.852, 8.104, 8.244], [5.375, 1.975, 8.339], [8.29, 4.332, 7.278], [5.145, 4.48, 0.651], [5.486, 6.8, 2.611]], "Sc": [[1.273, 1.399, 5.685], [7.94, 0.46, 10.379], [2.671, 10.064, 7.614], [3.678, 0.239, 3.018], [9.417, 7.071, 3.333]], "Si": [[10.597, 8.395, 1.088], [5.479, 8.431, 6.688], [6.397, 8.566, 9.672], [10.145, 4.335, 2.143], [1.494, 9.111, 4.601], [4.309, 10.678, 10.599], [8.134, 4.763, 8.844], [9.087, 2.399, 4.033], [0.097, 3.685, 10.052], [9.234, 7.727, 9.16], [4.651, 1.827, 6.916], [9.674, 3.886, 6.583], [10.572, 1.378, 8.318]], "Ta": [[5.493, 2.987, 9.963], [3.712, 3.589, 4.575], [0.579, 6.892, 6.603], [2.74, 5.45, 8.964], [6.744, 10.725, 4.784], [4.795, 6.245, 0.891], [1.892, 6.3, 3.136], [9.669, 10.387, 2.785], [6.028, 6.173, 4.299]]}}, "run_times": ["a learned potential's quench at 7 K/ps in LAMMPS, 4 melts to a run, 4 runs (396 to 400 atoms): 2,416 to 2,494 s each on 4 vCPUs (Intel Xeon).", "a learned potential's quench of 6 small cells in LAMMPS (83 atoms): 273 s on 4 vCPUs (AMD EPYC).", "r²SCAN relaxation, 6 runs (77 to 83 atoms): 33 to 116 s each on 16 vCPUs (AMD EPYC, Intel Xeon).", "r²SCAN single point, 6 runs (77 to 83 atoms): 7 to 15 s each on 16 vCPUs (AMD EPYC).", "HSE06 single point, 6 runs (77 to 83 atoms): 14 to 21 s each on 16 vCPUs (AMD EPYC)."]}